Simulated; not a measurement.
{"formula": "Fr3AuPo", "space_group": "P6_3/m", "property": "plasma frequency and Fermi velocity", "method": {"name": "r²SCAN+rVV10", "program": "The DFT code and BoltzTraP2 26.3.1", "known_error": "In our tests on 28 metals, its plasma frequencies missed the measured ones by 13% in the median and were mostly too high, most of all in the magnets Fe and FeSn, at 1.7 and 2.6 times the measured."}, "notes": ["The remaining notes are on the crystal's structure and ground state.", "Nearly all the compounds of Fr and Po from which the hull is built are copies of like elements' compounds, so a missing competing phase is likelier than usual."], "caution": "Some of these results are doubtful; see the notes after them.", "values": {"plasma_frequency_eV": null, "rms_fermi_velocity_1e5_m_per_s": null, "resistivity_times_mean_free_path_1e-16_ohm_m2": null}, "structure": {"cell": {"a": 10.271, "c": 5.443}, "sites": [["Fr", "6h", 0.3704, 0.0753, 0.25], ["Au", "2a", 0, 0, 0.25], ["Po", "2c", "1/3", "2/3", 0.25]], "relaxed_in": "r²SCAN+rVV10", "starting_structure": "a guess, made by putting other elements into another crystal's structure, with its cell estimated from like compounds, by learned potentials and a fit to DFT's volumes"}, "ground_state": {"method": "r²SCAN+rVV10", "program": "dft", "energy_above_hull_meV_per_atom": 15, "magnetic_order": "none"}, "notes_on_the_results": {"notes": ["The sums over the Fermi surface are at 300 K, without spin–orbit coupling. The plasma frequency is Drude's, unscreened. All electrons are taken to have one mean free path λ, which isn't calculated. Correlations that make electrons heavier are left out. The figures below failed a check, so they are only a guide, and aren't given as values.", "The plasma frequency is 0.65 eV in the ab plane and 3.03 along c, with a root mean square of 1.83. The root-mean-square velocity is 5.46 × 10⁵ m/s. On their own k-mesh, these sums have 0.21 states per eV and atom at the Fermi level.", "The resistivity times λ is 387 × 10⁻¹⁶ Ω m² in the ab plane and 37.7 along c, with a harmonic mean of 94.6.", "These figures aren't settled: between the two densest k-meshes that were used, the lowest, the middle and the highest plasma frequency differ by 0.00, 0.00 and 0.29 eV, and their root mean square by 9%.", "These figures fail our check of the slopes at some points, where the interpolated ones are about 16% too shallow.", "The remaining notes are on the crystal's structure and ground state.", "The crystal's relaxation began in space group P2_1/m with 10 atoms in the primitive cell, and ended within 0.03 Å of the higher symmetry of space group P6_3/m.", "The ground state's bands, in r²SCAN+rVV10, touch or overlap only slightly, and that functional can close a real gap."]}, "run_times": {"this_property": ["r²SCAN+rVV10 single point with band energies, 25 runs (10 atoms, 96 k-points): from 30 s (bands at 48 k-points) to 8.7 min (bands at 1,648 k-points) on 16 vCPUs, summing to 2.0 h.", "BoltzTraP2, band interpolation and Boltzmann transport, 5 runs (10 atoms): from 2 s (3 bands, 48 irreducible k-points) to 27 s (4 bands, 2,398 irreducible k-points) on 4 vCPUs (AMD EPYC), summing to 37 s.", "BoltzTraP2, band interpolation and Boltzmann transport, 2 runs (10 atoms, 4 bands): 1.8 min (6,575 irreducible k-points) and 8.0 min (14,838 irreducible k-points) on 32 vCPUs (AMD EPYC).", "Together these used 36 vCPU-hours."]}}